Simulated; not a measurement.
{"formula": "Ti2InSb3", "space_group": "P-4m2", "property": "Bader charges", "method": {"name": "r²SCAN, with Bader's analysis of the density", "program": "our DFT code", "known_error": "In our tests on over 100 crystals, our DFT code's and VASP's mean charges of an element differed by 0.01 e in the median, and by about 0.3 e at most, in perchlorates, where our DFT code's match a calculation with all the electrons."}, "notes": ["Sites are numbered by element in the order of the structure's list, and are given only where an element's atoms differ by 0.05 e or more.", "A Bader charge is not an oxidation state: in a salt it's usually smaller, and in an alloy it also counts how the atoms share the space.", "Our own script averages the atoms' charges, and gives any maximum of the density on a bond between two like atoms of a non-metal or metalloid to those atoms.", "Electrons between the atoms, as in an electride, count as an atom's unless the density has a maximum there.", "The values leave out spin–orbit coupling."], "caution": "The crystal's structure or ground state is in some doubt; see the notes after the results.", "values": {"mean_charges_e": {"Ti": 1.24, "In": -0.05, "Sb": -0.81}, "charges_of_unlike_sites_e": {"Sb1": -0.77, "Sb2": -0.83}, "mean_basin_volumes_Å3": {"Ti": 12.3, "In": 20.8, "Sb": 28.7}}, "structure": {"cell": {"a": 3.969, "c": 8.361}, "sites": [["Ti", "2g", 0, 0.5, 0.2679], ["In", "1a", 0, 0, 0], ["Sb", "1b", 0.5, 0.5, 0], ["Sb", "2g", 0, 0.5, 0.6184]], "relaxed_in": "r²SCAN", "starting_structure": "a guess, made by putting other elements into a structure that a learned potential had relaxed, and scaling its cell"}, "ground_state": {"method": "r²SCAN", "program": "our DFT code", "energy_above_hull_meV_per_atom": 164, "magnetic_order": "antiferromagnetic"}, "notes_on_the_results": {"notes": ["The remaining notes are on the crystal's structure and ground state.", "Only some starts reach its moments, and DFT often gives such a metal moments that the real one lacks, so this one's may not be real."]}, "run_times": {"this_property": ["Our DFT code, r²SCAN single point with Bader charges (12 atoms, 384 k-points, spin-polarised): 1.8 min on 16 vCPUs (AMD EPYC)."]}}